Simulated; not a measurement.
{"material": "Fm-3m LiCl(100) on Pnma GeS(100)", "family": "junctions of semiconductors and insulators", "design": {"substrate": "GeS", "film": "LiCl", "fit": 1}, "method": "One abrupt interface between two stoichiometric slabs in vacuum, at 0 K, with the film strained to the substrate. Indices are on the axes of each space group's standard setting. Each crystal was relaxed beforehand in r²SCAN+rVV10 in VASP. The learned potential PET-MAD ranked its faces and endings, and with D3 chose the arrangement, and but for magnetic metals and some other magnets set the film's thinning and inner displacements and each slab's far face, which DFT holds as they are. r²SCAN+rVV10 in our DFT code (PAW, 480 eV, dipole correction) relaxed up to 6 Å on each side of the interface, and the same atoms of each slab alone, for up to three pairs of endings. The values are those of the pair with the highest work of separation less the cost of its two cuts, which is the potential's less what the bare slabs gain in DFT. Band edges are those of the unstrained bulk crystals in HSE06, plus any spin–orbit shift from r²SCAN in VASP, lined up by the atoms' potentials in each slab's middle, and followed to the interface along any field there.", "check_against_measurements": {"summary": "The valence offsets were compared with published measurements on 103 pairs, whatever face was measured, and the conduction offsets on 40, many of them derived from measured gaps. They were 0.91 and 0.93 eV off (root mean square). Half of the valence offsets were within 0.38 eV, but 19 missed by over 1 eV, and the worst by 3.9 eV. Sorted afterwards, those with a face that is said to be made neutral by a partly filled plane, or with a warning of a field, did no better than predicting no change, and those with a gap of over 6 eV were about 1.2 eV off. The work and the dipole are unchecked. About a fifth of the library was added after this comparison: most of its magnets, ordered alloys and semimetals, every crystal of over 24 atoms, and those with Pr, Nd or a noble gas.", "properties": {"valence offset": {"bar": "missed, with a mean error in a change of 0.92 eV, against a bar of 0.35 and 1.76 for predicting no change", "least_change_taken_as_resolved": "0.95 eV"}, "conduction offset": {"bar": "missed, with a mean error in a change of 0.70 eV, against a bar of 0.35 and 1.42 for predicting no change", "least_change_taken_as_resolved": "0.95 eV"}}}, "known_limit": "Our DFT code often warns that a k-mesh, which is shifted off Γ, lacks the crystal's symmetry. For 107 bulk crystals with that warning, the HSE06 gaps were within 0.1 eV of VASP's. Its effect on the slabs is untested.", "warnings": ["Nothing tests how far the two crystals would react in time, or whether this interface could be grown. Other faces, endings or oxygen contents can give very different values."], "substrate": {"formula": "GeS", "space_group": "Pnma", "lattice_lengths_A": [10.519, 3.602, 4.409], "face": "(100)", "cells_in_the_ending": 1, "outer_planes_before_relaxing": "GeS, GeS at 2.5 Å", "on_the_relaxed_bare_face": "each element's outermost atom lies at a depth of 0.0 Å for Ge and 0.3 Å for S", "hse06_gap_eV": 1.69, "r2scan_rvv10_gap_without_spin_orbit_coupling_eV": 1.3, "spin_orbit_coupling_included": true, "bare_ionisation_energy_eV": 5.16, "bare_electron_affinity_eV": 3.47}, "film": {"formula": "LiCl", "space_group": "Fm-3m", "lattice_lengths_A": [5.083, 5.083, 5.083], "face": "(100)", "cells_in_the_ending": 1, "outer_planes_before_relaxing": "LiCl, LiCl at 2.5 Å", "on_the_relaxed_bare_face": "each element's outermost atom lies at a depth of 0.0 Å for Cl and 0.2 Å for Li", "note": "The lattice lengths are the unstrained crystal's, and the bare levels the strained film's.", "hse06_gap_eV": 7.89, "r2scan_rvv10_gap_without_spin_orbit_coupling_eV": 7.33, "spin_orbit_coupling_included": false, "bare_ionisation_energy_eV": 7.88, "bare_electron_affinity_eV": -0.01}, "fit": "5 cells of LiCl(100) on 4 of GeS(100), with [011] along [010], in 63.5 Å² and 160 atoms; the film is strained by +0.2% and −1.8% in the plane and +0.8% along its normal", "values": {"valence_offset_eV": -2.61, "conduction_offset_eV": 3.6, "work_of_separation_J_per_m2": 0.25, "shortest_distance_across_A": 3.43, "interface_dipole_eV": 0.11, "alignment": "straddling (type I), with the lower conduction edge in GeS and the higher valence edge in GeS"}, "standard_errors": {}, "definitions": {"valence_offset_eV": "The film's valence edge less the substrate's.", "conduction_offset_eV": "The film's conduction edge less the substrate's.", "work_of_separation_J_per_m2": "The energy to part the interface into two relaxed slabs, with the film still strained.", "shortest_distance_across_A": "The shortest distance between an atom of the substrate and one of the film.", "interface_dipole_eV": "How far joining raises the film's levels against the substrate's, from where a common vacuum level puts them."}, "search": ["the learned potential PET-MAD, with D3's dispersion, relaxed 32 placings, and has a work of separation of 0.29 J/m² for this one", "GeS ends, before relaxing and in one cell of its face, in GeS, GeS at 2.5 Å", "LiCl ends, before relaxing and in one cell of its face, in LiCl, LiCl at 2.5 Å"], "other_endings": [], "bonding": "shortest distance across 3.43 Å (Li–Ge, the film's atom first); contacts within 1.17 times their covalent radii and 0.7 Å of both atoms' shortest: none", "structure": {"cell_A": [[3.602, 0.0, 0.0], [0.0, 17.637, 0.0], [0.0, 0.0, 60.48]], "symbols": "Ge S S Ge Ge S S Ge Ge S S Ge Ge S S Ge Ge S S Ge Ge S S Ge Ge S S Ge Ge S S Ge Ge S S Ge Ge S S Ge Ge S S Ge Ge S S Ge Ge S S Ge Ge S S Ge Ge S S Ge Ge S S Ge Ge S S Ge Ge S S Ge Ge S S Ge Ge S S Ge Li Cl Li Cl Li Cl Li Cl Li Cl Li Cl Li Cl Li Cl Li Cl Li Cl Li Cl Li Cl Li Cl Li Cl Li Cl Li Cl Li Cl Li Cl Li Cl Li Cl Li Cl Li Cl Li Cl Li Cl Li Cl Li Cl Li Cl Li Cl Li Cl Li Cl Li Cl Li Cl Li Cl Li Cl Li Cl Li Cl Li Cl Li Cl Li Cl Li Cl", "substrate_atoms": 80, "positions_from_the_learned_potential_A": [[2.7, 2.65, 7.69], [0.9, 4.25, 8.0], [2.7, 2.06, 10.03], [0.9, 0.46, 10.33], [2.7, 3.83, 13.05], [0.9, 2.24, 13.35], [2.7, 0.03, 15.42], [0.9, 1.63, 15.71], [2.7, 2.78, 18.31], [0.9, 4.38, 18.61], [2.7, 2.17, 20.68], [0.9, 0.58, 20.97], [2.7, 3.83, 23.57], [0.9, 2.24, 23.87], [2.7, 0.03, 25.94], [0.9, 1.63, 26.23], [2.71, 2.63, 28.96], [0.91, 4.24, 29.24], [2.72, 2.03, 31.31], [0.91, 0.42, 31.59], [2.7, 7.06, 7.69], [0.9, 8.66, 8.0], [2.7, 6.47, 10.03], [0.9, 4.87, 10.33], [2.7, 8.24, 13.05], [0.9, 6.64, 13.35], [2.7, 4.44, 15.42], [0.9, 6.03, 15.71], [2.7, 7.19, 18.31], [0.9, 8.79, 18.61], [2.7, 6.58, 20.68], [0.9, 4.99, 20.97], [2.7, 8.24, 23.57], [0.9, 6.64, 23.87], [2.7, 4.44, 25.94], [0.9, 6.03, 26.23], [2.71, 7.03, 29.0], [0.91, 8.65, 29.27], [2.71, 6.42, 31.33], [0.91, 4.81, 31.59], [2.7, 11.46, 7.69], [0.9, 13.07, 8.0], [2.7, 10.87, 10.03], [0.9, 9.28, 10.33], [2.7, 12.65, 13.05], [0.9, 11.05, 13.35], [2.7, 8.85, 15.42], [0.9, 10.44, 15.71], [2.7, 11.6, 18.31], [0.9, 13.2, 18.61], [2.7, 10.99, 20.68], [0.9, 9.4, 20.97], [2.7, 12.65, 23.57], [0.9, 11.05, 23.87], [2.7, 8.85, 25.94], [0.9, 10.44, 26.23], [2.71, 11.48, 28.94], [0.91, 13.08, 29.25], [2.72, 10.88, 31.26], [0.92, 9.28, 31.6], [2.7, 15.87, 7.69], [0.9, 17.47, 8.0], [2.7, 15.28, 10.03], [0.9, 13.69, 10.33], [2.7, 17.06, 13.05], [0.9, 15.46, 13.35], [2.7, 13.26, 15.42], [0.9, 14.85, 15.71], [2.7, 16.01, 18.31], [0.9, 17.61, 18.61], [2.7, 15.4, 20.68], [0.9, 13.81, 20.97], [2.7, 17.06, 23.57], [0.9, 15.46, 23.87], [2.7, 13.26, 25.94], [0.9, 14.85, 26.23], [2.71, 15.89, 28.92], [0.92, 17.49, 29.22], [2.72, 15.3, 31.26], [0.91, 13.71, 31.59], [2.82, 14.88, 52.61], [1.02, 16.64, 52.79], [1.03, 16.64, 50.24], [2.82, 14.87, 50.17], [2.82, 14.88, 47.64], [1.02, 16.64, 47.64], [1.02, 16.64, 45.08], [2.82, 14.88, 45.08], [2.82, 14.88, 42.52], [1.02, 16.64, 42.52], [1.02, 16.64, 39.96], [2.82, 14.88, 39.96], [2.82, 14.87, 37.39], [1.02, 16.64, 37.39], [1.02, 16.62, 34.96], [2.82, 14.86, 34.8], [2.82, 11.35, 52.61], [1.02, 13.11, 52.79], [1.03, 13.12, 50.24], [2.82, 11.35, 50.17], [2.82, 11.35, 47.64], [1.02, 13.11, 47.64], [1.02, 13.11, 45.08], [2.82, 11.35, 45.08], [2.82, 11.35, 42.52], [1.02, 13.11, 42.52], [1.02, 13.11, 39.96], [2.82, 11.35, 39.96], [2.82, 11.35, 37.4], [1.02, 13.11, 37.42], [1.03, 13.07, 35.0], [2.83, 11.33, 34.85], [2.82, 7.82, 52.61], [1.02, 9.58, 52.79], [1.03, 9.59, 50.24], [2.82, 7.82, 50.17], [2.82, 7.82, 47.64], [1.02, 9.58, 47.64], [1.02, 9.58, 45.08], [2.82, 7.82, 45.08], [2.82, 7.82, 42.52], [1.02, 9.58, 42.52], [1.02, 9.58, 39.96], [2.82, 7.82, 39.96], [2.82, 7.83, 37.41], [1.02, 9.58, 37.44], [1.02, 9.57, 35.05], [2.82, 7.83, 34.85], [2.82, 4.3, 52.61], [1.02, 6.05, 52.79], [1.03, 6.06, 50.24], [2.82, 4.29, 50.17], [2.82, 4.29, 47.64], [1.02, 6.06, 47.64], [1.02, 6.06, 45.08], [2.82, 4.29, 45.08], [2.82, 4.29, 42.52], [1.02, 6.06, 42.52], [1.02, 6.06, 39.96], [2.82, 4.29, 39.96], [2.82, 4.3, 37.39], [1.02, 6.05, 37.42], [1.01, 6.1, 35.02], [2.81, 4.32, 34.78], [2.82, 0.77, 52.61], [1.02, 2.53, 52.79], [1.03, 2.54, 50.24], [2.82, 0.76, 50.17], [2.82, 0.77, 47.64], [1.02, 2.53, 47.64], [1.02, 2.53, 45.08], [2.82, 0.77, 45.08], [2.82, 0.77, 42.52], [1.02, 2.53, 42.52], [1.02, 2.53, 39.96], [2.82, 0.77, 39.96], [2.82, 0.77, 37.38], [1.02, 2.53, 37.39], [1.01, 2.56, 34.96], [2.81, 0.77, 34.77]], "relaxed_positions_A": [[2.7, 2.65, 7.69], [0.9, 4.25, 8.0], [2.7, 2.06, 10.03], [0.9, 0.46, 10.33], [2.7, 3.83, 13.05], [0.9, 2.24, 13.35], [2.7, 0.03, 15.42], [0.9, 1.63, 15.71], [2.7, 2.78, 18.31], [0.9, 4.38, 18.61], [2.7, 2.17, 20.68], [0.9, 0.58, 20.97], [2.7, 3.83, 23.57], [0.9, 2.24, 23.87], [2.7, 0.03, 25.94], [0.9, 1.63, 26.23], [2.71, 2.65, 28.94], [0.91, 4.26, 29.22], [2.71, 2.04, 31.29], [0.91, 0.43, 31.55], [2.7, 7.06, 7.69], [0.9, 8.66, 8.0], [2.7, 6.47, 10.03], [0.9, 4.87, 10.33], [2.7, 8.24, 13.05], [0.9, 6.64, 13.35], [2.7, 4.44, 15.42], [0.9, 6.03, 15.71], [2.7, 7.19, 18.31], [0.9, 8.79, 18.61], [2.7, 6.58, 20.68], [0.9, 4.99, 20.97], [2.7, 8.24, 23.57], [0.9, 6.64, 23.87], [2.7, 4.44, 25.94], [0.9, 6.03, 26.23], [2.71, 7.07, 28.97], [0.91, 8.67, 29.26], [2.71, 6.44, 31.31], [0.91, 4.83, 31.55], [2.7, 11.46, 7.69], [0.9, 13.07, 8.0], [2.7, 10.87, 10.03], [0.9, 9.28, 10.33], [2.7, 12.65, 13.05], [0.9, 11.05, 13.35], [2.7, 8.85, 15.42], [0.9, 10.44, 15.71], [2.7, 11.6, 18.31], [0.9, 13.2, 18.61], [2.7, 10.99, 20.68], [0.9, 9.4, 20.97], [2.7, 12.65, 23.57], [0.9, 11.05, 23.87], [2.7, 8.85, 25.94], [0.9, 10.44, 26.23], [2.71, 11.51, 28.91], [0.91, 13.1, 29.24], [2.72, 10.9, 31.25], [0.91, 9.31, 31.57], [2.7, 15.87, 7.69], [0.9, 17.47, 8.0], [2.7, 15.28, 10.03], [0.9, 13.69, 10.33], [2.7, 17.06, 13.05], [0.9, 15.46, 13.35], [2.7, 13.26, 15.42], [0.9, 14.85, 15.71], [2.7, 16.01, 18.31], [0.9, 17.61, 18.61], [2.7, 15.4, 20.68], [0.9, 13.81, 20.97], [2.7, 17.06, 23.57], [0.9, 15.46, 23.87], [2.7, 13.26, 25.94], [0.9, 14.85, 26.23], [2.71, 15.91, 28.9], [0.91, 17.51, 29.21], [2.72, 15.3, 31.25], [0.91, 13.72, 31.57], [2.82, 14.88, 52.62], [1.02, 16.64, 52.8], [1.02, 16.65, 50.25], [2.82, 14.87, 50.18], [2.82, 14.88, 47.65], [1.02, 16.64, 47.65], [1.02, 16.64, 45.09], [2.82, 14.88, 45.09], [2.82, 14.88, 42.53], [1.02, 16.64, 42.53], [1.02, 16.64, 39.97], [2.82, 14.88, 39.97], [2.82, 14.87, 37.35], [1.02, 16.64, 37.41], [1.02, 16.64, 34.93], [2.82, 14.87, 34.82], [2.82, 11.35, 52.62], [1.02, 13.11, 52.8], [1.02, 13.12, 50.25], [2.82, 11.35, 50.18], [2.82, 11.35, 47.65], [1.02, 13.11, 47.65], [1.02, 13.11, 45.09], [2.82, 11.35, 45.09], [2.82, 11.35, 42.53], [1.02, 13.11, 42.53], [1.02, 13.11, 39.97], [2.82, 11.35, 39.97], [2.82, 11.35, 37.37], [1.02, 13.11, 37.42], [1.02, 13.08, 34.94], [2.82, 11.33, 34.84], [2.82, 7.82, 52.62], [1.02, 9.58, 52.8], [1.02, 9.59, 50.25], [2.82, 7.82, 50.18], [2.82, 7.82, 47.65], [1.02, 9.59, 47.65], [1.02, 9.59, 45.09], [2.82, 7.82, 45.09], [2.82, 7.82, 42.53], [1.02, 9.59, 42.53], [1.02, 9.59, 39.97], [2.82, 7.82, 39.97], [2.82, 7.83, 37.38], [1.02, 9.59, 37.44], [1.02, 9.57, 34.99], [2.82, 7.82, 34.86], [2.82, 4.3, 52.62], [1.02, 6.06, 52.8], [1.02, 6.06, 50.25], [2.82, 4.29, 50.18], [2.82, 4.29, 47.65], [1.02, 6.06, 47.65], [1.02, 6.06, 45.09], [2.82, 4.29, 45.09], [2.82, 4.29, 42.53], [1.02, 6.06, 42.53], [1.02, 6.06, 39.97], [2.82, 4.29, 39.97], [2.81, 4.29, 37.37], [1.01, 6.05, 37.44], [1.02, 6.09, 35.0], [2.81, 4.31, 34.82], [2.82, 0.77, 52.62], [1.02, 2.53, 52.8], [1.02, 2.54, 50.25], [2.82, 0.76, 50.18], [2.82, 0.77, 47.65], [1.02, 2.53, 47.65], [1.02, 2.53, 45.09], [2.82, 0.77, 45.09], [2.82, 0.77, 42.53], [1.02, 2.53, 42.53], [1.02, 2.53, 39.97], [2.82, 0.77, 39.97], [2.82, 0.76, 37.35], [1.01, 2.53, 37.41], [1.01, 2.56, 34.95], [2.81, 0.78, 34.81]], "largest_force_eV_per_A": 0.054}, "run_times": ["structure search with the learned potential PET-MAD and D3 (160 atoms): 310 s on 16 vCPUs (AMD EPYC).", "r²SCAN+rVV10 potentials and edges of a bulk crystal in our DFT code, 2 runs (2 to 8 atoms): 6 to 7 s each on 16 vCPUs (AMD EPYC, Intel Xeon).", "HSE06 band edges of a bulk crystal in our DFT code, 2 runs (2 to 8 atoms): 4 to 6 s each on 16 vCPUs (AMD EPYC).", "r²SCAN+rVV10 relaxation of a slab in our DFT code, 3 runs (80 to 160 atoms): 31 to 396 s each on 16 vCPUs (AMD EPYC, Intel Xeon).", "r²SCAN+rVV10 single point of a slab in our DFT code, 3 runs (80 to 160 atoms): 31 to 254 s each on 16 vCPUs (AMD EPYC, Intel Xeon)."]}